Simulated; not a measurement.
{"formula": "Ag3AsSe4", "space_group": "I-42m", "property": "phonon spectrum", "method": {"name": "harmonic phonons by finite displacements in r²SCAN+rVV10", "program": "Our DFT code for the forces and phonopy 4.13 for the interpolation, with our own scripts for the force constants and sums", "known_error": "In our tests of r²SCAN, 11 of 136 crystals with a measured structure had an imaginary mode, and in 7 crystals whose lowest mode was at 20i to 73i cm⁻¹, VASP's lay within 9 cm⁻¹ of it."}, "notes": ["The force constants are from frozen waves at 4 distinct wavevectors, on a superlattice that is at least 11 Å across. The softest waves were calculated again with more k-points.", "The electrons are smeared by 0.15 eV, which weakens any anomaly that comes from the Fermi surface.", "The zone's boundary is listed only where a wave doubles the cell.", "In a metal an imaginary mode can depend on the functional: in our test on a compound without moments, one of about 70i cm⁻¹ in r²SCAN was a real 75 in PBEsol.", "The k-points can move a metal's low modes far: in our tests a denser mesh raised one by half in one metal, and made a large imaginary one real in another.", "The dispersion's lines are in the reciprocal axes of the conventional cell, and run from Γ up to the wave that doubles the primitive cell. A point with * is interpolated, which is least sure for the lowest branches, and can make a real mode imaginary.", "A negative frequency is an imaginary one.", "Wavevectors q are in the reciprocal axes of the conventional cell.", "The remaining notes are on the crystal's structure and ground state.", "r²SCAN+rVV10 puts Cu's and Ag's filled d levels too high, so such a compound's gap is typically 0.6 to 1.1 eV too narrow, and can close."], "caution": "Some of these results are doubtful; see the notes after them.", "values": {"has_imaginary_modes": true, "most_imaginary_frequency_cm-1": -24, "most_imaginary_at": "Γ", "highest_frequency_cm-1": 264, "optical_frequencies_at_gamma_cm-1": [-24, -24, 29, 54, 54, 57, 109, 109, 122, 147, 149, 151, 155, 155, 161, 161, 188, 191, 250, 250, 257], "frequencies_at_zone_boundary_cm-1": {"q = (0, 0, 1)": [-14, -5, -5, 22, 22, 47, 55, 55, 85, 96, 114, 114, 140, 151, 151, 159, 162, 162, 166, 177, 192, 258, 258, 264], "q = (1/2, 0, 1/2)": [-7, 13, 22, 29, 34, 50, 58, 58, 88, 94, 97, 114, 138, 144, 155, 157, 158, 167, 173, 176, 191, 251, 255, 262], "q = (1/2, 1/2, 0)": [10, 23, 25, 26, 30, 40, 49, 49, 90, 102, 109, 114, 141, 146, 150, 151, 156, 163, 173, 177, 194, 256, 259, 262]}, "dispersion_cm-1": {"(ζ, 0, 0)": {"ζ = 0": [-24, -24, 0, 0, 0, 29, 54, 54, 57, 109, 109, 122, 147, 149, 151, 155, 155, 161, 161, 188, 191, 250, 250, 257], "ζ = 1/4*": [-20, -7, 19, 23, 28, 45, 53, 55, 60, 103, 106, 121, 141, 146, 151, 156, 159, 165, 165, 184, 191, 251, 254, 254], "ζ = 1/2*": [-11, 22, 27, 28, 28, 50, 54, 64, 83, 96, 97, 115, 139, 143, 155, 158, 159, 168, 172, 175, 192, 252, 255, 261], "ζ = 3/4*": [-11, 17, 21, 22, 26, 49, 54, 59, 86, 102, 107, 108, 139, 146, 154, 159, 160, 165, 168, 176, 192, 256, 260, 260], "ζ = 1": [-14, -5, -5, 22, 22, 47, 55, 55, 85, 96, 114, 114, 140, 151, 151, 159, 162, 162, 166, 177, 192, 258, 258, 264]}, "(ζ, ζ, 0)": {"ζ = 0": [-24, -24, 0, 0, 0, 29, 54, 54, 57, 109, 109, 122, 147, 149, 151, 155, 155, 161, 161, 188, 191, 250, 250, 257], "ζ = 1/8*": [-22, -17, 16, 16, 29, 33, 52, 55, 59, 104, 109, 121, 143, 149, 150, 154, 159, 161, 165, 186, 191, 251, 252, 256], "ζ = 1/4*": [-16, 15, 24, 27, 31, 45, 48, 60, 69, 95, 110, 119, 139, 150, 150, 151, 160, 161, 171, 181, 192, 253, 255, 256], "ζ = 3/8*": [10, 20, 24, 30, 31, 41, 49, 53, 85, 98, 110, 116, 139, 147, 151, 151, 158, 162, 176, 176, 194, 255, 258, 261], "ζ = 1/2": [10, 23, 25, 26, 30, 40, 49, 49, 90, 102, 109, 114, 141, 146, 150, 151, 156, 163, 173, 177, 194, 256, 259, 262]}, "(0, 0, ζ)": {"ζ = 0": [-24, -24, 0, 0, 0, 29, 54, 54, 57, 109, 109, 122, 147, 149, 151, 155, 155, 161, 161, 188, 191, 250, 250, 257], "ζ = 1/4*": [-22, -22, 9, 9, 24, 26, 54, 54, 57, 110, 110, 120, 145, 151, 153, 155, 155, 161, 161, 187, 191, 251, 251, 258], "ζ = 1/2*": [-17, -17, 16, 16, 17, 43, 54, 54, 59, 111, 111, 114, 143, 153, 153, 156, 156, 161, 161, 184, 191, 254, 254, 261], "ζ = 3/4*": [-11, -11, -8, 20, 20, 47, 55, 55, 73, 105, 113, 113, 141, 151, 151, 158, 161, 161, 162, 180, 192, 257, 257, 263], "ζ = 1": [-14, -5, -5, 22, 22, 47, 55, 55, 85, 96, 114, 114, 140, 151, 151, 159, 162, 162, 166, 177, 192, 258, 258, 264]}}, "density_of_states": {"bin_width_cm-1": 20, "percent_of_modes": [6, 11, 12, 2, 5, 10, 3, 17, 12, 5, 0, 0, 10, 3], "percent_imaginary": 3.1}, "mean_frequency_cm-1": null, "zero_point_energy_meV_per_atom": null, "vibrational_entropy_J_per_K_mol_atoms": null, "isochoric_heat_capacity_J_per_K_mol_atoms": null}, "structure": {"cell": {"a": 5.969, "c": 11.518}, "sites": [["Ag", "2a", 0, 0, 0], ["Ag", "4d", 0, 0.5, 0.25], ["As", "2b", 0, 0, 0.5], ["Se", "8i", 0.2289, 0.2289, 0.3814]], "relaxed_in": "r²SCAN+rVV10", "starting_structure": "a guess, made by putting other elements into another crystal's structure, and relaxing or resizing it with learned potentials"}, "ground_state": {"method": "r²SCAN+rVV10", "program": "our DFT code", "energy_above_hull_meV_per_atom": 58, "magnetic_order": "none"}, "notes_on_the_results": {"notes": ["There are imaginary modes at 3 of the 4 wavevectors that were calculated. The lowest calculated mode is 24i cm⁻¹ at Γ. It has 68% of its kinetic energy on Ag and 31% on Se, and moves the atoms mostly perpendicular to c. Ag moves furthest. So the crystal, as calculated, would probably distort at 0 K, unless zero-point motion prevents it. Heat can make such a structure stable, which harmonic phonons can't show.", "The sums over the modes don't count as values, since they need every mode to be real. With every imaginary mode, which is 3.1% of all, taken as a real one of the same size, the sums over the zone give a mean frequency of 120 cm⁻¹, a zero-point energy of 22.4 meV per atom, and at 298 K an entropy of 47.0 and a heat capacity of 24.0 J/(K·mol of atoms). The lowest gap in the spectrum runs from 122 to 138 cm⁻¹.", "It's calculated as a metal, without LO–TO splitting, so if the real crystal has a gap, the top of each band of modes may be too low.", "The remaining notes are on the crystal's structure and ground state.", "Another structure of this formula, one built by analogy with a form of Ag₃PSe₄, in space group Pmn2_1, lies 19 meV per atom below the crystal."]}, "run_times": {"this_property": ["Our DFT code, r²SCAN+rVV10 single point (8 atoms, 576 k-points): 47 s on 4 vCPUs (AMD EPYC).", "Our DFT code, r²SCAN+rVV10 single point, 69 runs: from 22 s (8 atoms, 1,024 k-points) to 2.7 min (16 atoms, 512 k-points) on 16 vCPUs (AMD EPYC), summing to 1.7 h.", "phonopy, phonon spectrum and thermal properties from given force constants (8 atoms): 2 s on 4 vCPUs (Intel Xeon).", "phonopy, phonon density of states from given force constants (8 atoms): 1 s on 4 vCPUs (Intel Xeon).", "phonopy, phonon dispersion from given force constants (8 atoms): 1 s on 4 vCPUs (Intel Xeon).", "Together these used 27 vCPU-hours."]}}